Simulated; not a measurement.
{"property": "nucleation of a metal on a surface: a small cluster, flat against heaped", "metal": "Ru", "atoms": 3, "substrate": "bare θ-TaN(0001), ending in Ta", "series": ["Ru clusters on bare θ-TaN(0001), ending in Ta, by the number of atoms", "Clusters of 3 atoms on bare θ-TaN(0001), ending in Ta, by the metal", "Clusters of 3 Ru atoms, by the substrate"], "slab": "The slab was cut from the bulk crystal, with 7 atomic layers, and Ta outermost on both sides. The lowest 3 are held at the bulk's places. Its cell has 84 atoms. θ-TaN has the structure of WC, and isn't the usual hexagonal phase, ε. Barrier films are mostly cubic or amorphous.", "method": "Plane-wave PAW DFT, with a dipole correction, a 3×3 k-mesh and 0.15 eV of Gaussian smearing, from which the energies are extrapolated to none. PBEsol (cutoff 510 eV) chose the structures. r²SCAN+rVV10 (510 eV) and RPBE (510 eV) relaxed those again wherever they give a value, with no wider search. All are on r²SCAN+rVV10's lattice. In the DFT code each final energy had a search for lower electronic states with collinear spins, which doesn't try every magnetic order. There is no spin–orbit, zero-point or thermal term, and no vibrations were calculated. The free atom is in each method's lowest state, which needn't be the real atom's.", "search": "The learned potentials PET-MAD-S v1.6.0 and PET-OMat-S v1.0.0 (with D3) and a third one relaxed 370 random, grown and altered starts, and any that split or came within 4.3 Å of its periodic image was dropped. PBEsol at 450 eV on a 2×2 k-mesh shifted off Γ began to relax 9 of their low structures, and went on with 2, of which 1 had the full settings. A potential also chose some of the relaxations' steps, but every structure here ends on DFT's own forces (at most 0.06 eV/Å, or 0.08 in the other relaxed methods).", "definitions": "A cluster is heaped if an atom sits on top of others, or stands over 1.2 Å above one and clearly further from the slab, so an upright one counts. Any other is called flat, and can be tilted, puckered or even three-dimensional. Either may be a saddle. One under which a bond of the slab has parted counts apart, as reacted. Reactions, alloying and defects weren't searched for. But for their difference, the energies are of the lower of flat and heaped, and a positive binding is a gain.", "known_errors": "This method missed our own marks against measurements. In r²SCAN+rVV10, dimers' binding on metals had a median error of 47% (0.09 eV; always guessing the measured median gives 34%), too strong in 6 of 14, with the right sign in 10 of 11 changes over 0.1 eV. Lone atoms' binding, nearly all on metals, had a median error of 26% (0.53 eV; always guessing the measured median gives 15%), too strong in 21 of 26, with the right sign in 48 of 62 changes over 0.1 eV. Whether the flat cluster of six is the lower gave the observed wetting in 50 of 59 pairs, and wrongly said 'wets' in 9 and 'does not wet' in 0, while guessing that metals alone are wetted gets 50. No nitride, silica or passivated face was among these. A search of twice the effort from another seed, on 25 random pairs of this sort, ended over 0.1 eV lower for 8 of 129 structures and as much higher for 1 (by at most 1.2 eV, or 11% of that one's binding against free atoms). It found 6 forms that the first hadn't, and missed 3. With a denser mesh (and a metal one layer thicker) or a wider sheet, the binding per atom of 12 clusters of four against free atoms moved by at most 0.09 eV (2%). Heaped less flat moved by at most 0.11 eV (10% of its mean size), but for one case whose new search missed the lowest heap, by 2.0 eV.", "doubts": ["Some of these results are doubtful; see the notes after them."], "energies_eV": {"binding per atom, against lone adatoms": {"PBEsol": -0.17, "r²SCAN+rVV10": -0.23, "RPBE": -0.31}, "binding of the last atom, against a lone adatom": {"PBEsol": -0.2, "r²SCAN+rVV10": -0.33, "RPBE": -0.46}, "energy per atom over the bulk metal": {"PBEsol": 0.03, "r²SCAN+rVV10": -0.08, "RPBE": -0.24}, "binding per atom, against free atoms": {"PBEsol": 7.74, "r²SCAN+rVV10": 6.75, "RPBE": 6.22}}, "agreement_on_the_sign": {"binding per atom, against lone adatoms": "all 3 methods agree"}, "forms_not_found": {"heaped": "The potentials' search gave no heaped structure, so DFT tried none."}, "structures_in_PBEsol": {"surface_cell_ang": [[10.15, 0.0], [-5.07, 8.79]], "flat": {"shape": "planar", "raised_atoms": 0, "distances_between_neighbours_ang": [2.86, 2.86, 2.86], "each_atom's_nearest_in_the_slab_ang": ["Ta 2.49, Ta 2.49, Ta 2.52", "Ta 2.49, Ta 2.49, Ta 2.52", "Ta 2.49, Ta 2.49, Ta 2.52"], "heights_over_the_clean_slab's_highest_atom_but_H_ang": [1.86, 1.86, 1.86], "largest_move_of_a_slab_atom_but_H_ang": 0.03, "bader_charge_e": -2.05, "atoms'_Hirshfeld_moments_muB": [0.0, 0.0, 0.0], "moment_of_the_cell_muB": 0.0, "work_function_eV": 4.27, "binding_within_the_cluster_lifted_off_and_frozen_eV": 6.04, "binding_of_that_frozen_cluster_to_the_slab_eV": 17.19, "distance_to_its_periodic_image_ang": 7.8, "atoms_from_its_middle_ang": ["Ru 1.65 0.00 0.00", "Ru -0.83 1.43 0.00", "Ru -0.83 -1.43 0.00"], "nearest_slab_atoms_ang": ["Ta -1.71 0.00 -1.84", "Ta 0.85 -1.48 -1.84", "Ta 0.85 1.48 -1.84", "Ta 3.38 0.00 -1.83", "Ta -1.69 2.93 -1.83", "Ta -1.69 -2.93 -1.83", "N 1.71 0.00 -3.33", "N -0.85 1.48 -3.33", "N -0.85 -1.48 -3.33"]}}, "lone_adatom": {"binding_against_the_free_atom_eV": {"PBEsol": 7.92, "r²SCAN+rVV10": 6.98, "RPBE": 6.53}, "in_PBEsol": {"each_atom's_nearest_in_the_slab_ang": ["Ta 2.48, Ta 2.48, Ta 2.48"], "heights_over_the_clean_slab's_highest_atom_but_H_ang": [1.83], "largest_move_of_a_slab_atom_but_H_ang": 0.03, "bader_charge_e": -0.79, "atoms'_Hirshfeld_moments_muB": [0.0], "moment_of_the_cell_muB": 0.0, "work_function_eV": 4.66}}, "free_atom's_unpaired_electrons": {"PBEsol": 4.0, "r²SCAN+rVV10": 4.0, "RPBE": 4.0}, "bulk_metal_cohesive_energy_eV": {"PBEsol": 7.77, "r²SCAN+rVV10": 6.67, "RPBE": 5.98}, "clean_slab_in_PBEsol": {"work_function_eV": 5.13}, "other_runs": "Those of the lone adatom, the clean slab and the other references are in this pair's record of two atoms, and each smaller cluster's in its own.", "notes_on_the_results": {"doubts": ["The program questioned the state or energy of the lone adatom in r²SCAN+rVV10 (unconfirmed_state) and the clean slab in r²SCAN+rVV10 (lower_energy_magnetic_state, unconfirmed_state).", "The clean slab is magnetic in r²SCAN+rVV10, which may be an artefact, and the energies there include whatever of that magnetism the metal quenches."]}, "run_times": ["relaxations with a learned potential, and not DFT, 3 runs (87 atoms): 1 to 13 s each on one shared H100.", "search for a cluster's structures on the learned potential PET-MAD-S v1.6.0 (87 atoms): 278 s on 8 vCPUs (AMD EPYC).", "search for a cluster's structures on the learned potential PET-OMat-S v1.0.0 (87 atoms): 207 s on 8 vCPUs (AMD EPYC).", "PBEsol points of a first look at a cluster, in the DFT code, 4 runs (87 atoms): 188 to 224 s each on 8 vCPUs (AMD EPYC).", "PBEsol points of a first look at a cluster (first steps chosen on PET-MAD-S v1.6.0, corrected to them), in the DFT code, 2 runs (87 atoms): 218 to 267 s each on 8 vCPUs (AMD EPYC).", "PBEsol points of a first look at a cluster (first steps chosen on PET-OMat-S v1.0.0, corrected to them), in the DFT code, 3 runs (87 atoms): 199 to 210 s each on 8 vCPUs (AMD EPYC).", "PBEsol points that relax a cluster, with the search for lower states (first steps chosen on PET-OMat-S v1.0.0, corrected to them), in the DFT code (87 atoms): 610 s on 16 vCPUs (AMD EPYC).", "r²SCAN+rVV10 points that relax a cluster, with the search for lower states (first steps chosen on PET-OMat-S v1.0.0, corrected to them), in the DFT code (87 atoms): 3,290 s on 16 vCPUs (AMD EPYC).", "RPBE points that relax a cluster, with the search for lower states (first steps chosen on PET-OMat-S v1.0.0, corrected to them), in the DFT code (87 atoms): 638 s on 16 vCPUs (AMD EPYC).", "PBEsol single points of a cluster lifted off its slab, with the search for lower states, in the DFT code (3 atoms): 41 s on 8 vCPUs (AMD EPYC)."]}